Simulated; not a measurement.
{"property": "nucleation of a metal on a surface: a small cluster, flat against heaped", "metal": "Cu", "atoms": 2, "substrate": "a free monolayer of MoS₂, with one top S in 16 missing", "series": ["Cu clusters on a free monolayer of MoS₂, with one top S in 16 missing, by the number of atoms", "Clusters of 2 atoms on a free monolayer of MoS₂, with one top S in 16 missing, by the metal", "Clusters of 2 Cu atoms, by the substrate"], "slab": "The sheet has the bulk crystal's lattice, and one atom is held so that it can't drift. Its cell has 47 atoms.", "method": "Plane-wave PAW DFT, with a dipole correction, a 2×2 k-mesh and 0.03 eV of Gaussian smearing, from which the energies are extrapolated to none. r²SCAN+rVV10 (cutoff 450 eV) chose the structures. PBEsol (420 eV) and rev-vdW-DF2 (420 eV) relaxed those again wherever they give a value, with no wider search. All are on r²SCAN+rVV10's lattice. HSE06+D3(BJ) (420 eV) gives single points on r²SCAN+rVV10's structures. In the DFT code each final energy had a search for lower electronic states with collinear spins, which doesn't try every magnetic order. There is no spin–orbit, zero-point or thermal term, and no vibrations were calculated. The free atom is in each method's lowest state, which needn't be the real atom's.", "search": "The learned potentials PET-MAD-S v1.6.0 and PET-OMat-S v1.0.0 (with D3) and a third one relaxed 350 random, grown and altered starts, and any that split or came within 4.3 Å of its periodic image was dropped. r²SCAN+rVV10 at 450 eV on a 1×1 k-mesh shifted off Γ began to relax 13 of their low structures, and went on with 6, of which 2 had the full settings. A potential also chose some of the relaxations' steps, but every structure here ends on DFT's own forces (at most 0.06 eV/Å, or 0.08 in the other relaxed methods).", "definitions": "A cluster is heaped if an atom sits on top of others, or stands over 1.2 Å above one and clearly further from the slab, so an upright one counts. Any other is called flat, and can be tilted, puckered or even three-dimensional. Either may be a saddle. One under which a bond of the slab has parted counts apart, as reacted. Reactions, alloying and defects weren't searched for. But for their difference, the energies are of the lower of flat and heaped, and a positive binding is a gain.", "known_errors": "This method missed our own marks against measurements. In r²SCAN+rVV10, dimers' binding on metals had a median error of 47% (0.09 eV; always guessing the measured median gives 34%), too strong in 6 of 14, with the right sign in 10 of 11 changes over 0.1 eV. Lone atoms' binding, nearly all on metals, had a median error of 26% (0.53 eV; always guessing the measured median gives 15%), too strong in 21 of 26, with the right sign in 48 of 62 changes over 0.1 eV. Whether the flat cluster of six is the lower gave the observed wetting in 50 of 59 pairs, and wrongly said 'wets' in 9 and 'does not wet' in 0, while guessing that metals alone are wetted gets 50. No nitride, silica or passivated face was among these. A search of twice the effort from another seed, on 25 random pairs of this sort, ended over 0.1 eV lower for 8 of 129 structures and as much higher for 1 (by at most 1.2 eV, or 11% of that one's binding against free atoms). It found 6 forms that the first hadn't, and missed 3. With a denser mesh (and a metal one layer thicker) or a wider sheet, the binding per atom of 12 clusters of four against free atoms moved by at most 0.09 eV (2%). Heaped less flat moved by at most 0.11 eV (10% of its mean size), but for one case whose new search missed the lowest heap, by 2.0 eV.", "doubts": ["The lone adatom sits in the cell's one vacancy, so a binding against lone adatoms or smaller clusters sets one cluster on one vacancy against parts that each have their own. It's far weaker than the binding of an atom that arrives over the perfect sheet, and a negative value doesn't mean that the atoms repel.", "Some of these results are doubtful; see the notes after them."], "energies_eV": {"binding per atom, against lone adatoms": {"r²SCAN+rVV10": -0.38, "PBEsol": -0.36, "rev-vdW-DF2": -0.49, "HSE06+D3(BJ)": -0.51}, "binding of the last atom, against a lone adatom": {"r²SCAN+rVV10": -0.76, "PBEsol": -0.72, "rev-vdW-DF2": -0.99, "HSE06+D3(BJ)": -1.03}, "energy per atom over the bulk metal": {"r²SCAN+rVV10": 1.2, "PBEsol": 1.17, "rev-vdW-DF2": 1.21}, "binding per atom, against free atoms": {"r²SCAN+rVV10": 2.93, "PBEsol": 2.91, "rev-vdW-DF2": 2.39, "HSE06+D3(BJ)": 2.78}}, "agreement_on_the_sign": {"binding per atom, against lone adatoms": "all 4 methods agree"}, "structures_in_r²SCAN+rVV10": {"surface_cell_ang": [[12.69, 0.0], [-6.35, 10.99]], "flat": {"shape": "a line", "raised_atoms": 0, "distances_between_neighbours_ang": [2.3], "each_atom's_nearest_in_the_slab_ang": ["S 2.20, S 2.31", "S 2.20, S 2.32"], "heights_over_the_clean_slab's_highest_atom_but_H_ang": [0.46, 0.46], "largest_move_of_a_slab_atom_but_H_ang": 0.21, "bader_charge_e": 0.44, "atoms'_Hirshfeld_moments_muB": [0.1, 0.1], "moment_of_the_cell_muB": 2.0, "highest_filled_and_lowest_empty_level_on_the_mesh_from_the_vacuum_eV": [-4.94, -4.26], "binding_within_the_cluster_lifted_off_and_frozen_eV": 2.2, "binding_of_that_frozen_cluster_to_the_slab_eV": 3.66, "distance_to_its_periodic_image_ang": 10.4, "atoms_from_its_middle_ang": ["Cu -1.15 0.00 0.00", "Cu 1.15 0.00 0.00"], "nearest_slab_atoms_ang": ["S -3.22 0.61 -0.42", "S 3.23 0.60 -0.42", "S -1.60 -2.23 -0.40", "S 1.61 -2.23 -0.40", "Mo 1.63 1.52 -2.07", "Mo -1.62 1.52 -2.07", "Mo 0.00 -1.32 -1.99", "Mo -3.17 -1.26 -1.99", "Mo 3.17 -1.26 -1.99", "S 1.57 3.30 -0.48", "S -1.57 3.30 -0.48"]}, "heaped": {"shape": "a line", "raised_atoms": 1, "distances_between_neighbours_ang": [2.23], "each_atom's_nearest_in_the_slab_ang": ["S 2.25, S 2.28, S 2.28", "S 3.80"], "heights_over_the_clean_slab's_highest_atom_but_H_ang": [1.23, 3.44], "largest_move_of_a_slab_atom_but_H_ang": 0.09, "bader_charge_e": 0.27, "atoms'_Hirshfeld_moments_muB": [0.0, 0.0], "moment_of_the_cell_muB": 0.0, "highest_filled_and_lowest_empty_level_on_the_mesh_from_the_vacuum_eV": [-5.09, -4.65], "binding_within_the_cluster_lifted_off_and_frozen_eV": 2.25, "binding_of_that_frozen_cluster_to_the_slab_eV": 1.85, "distance_to_its_periodic_image_ang": 12.6, "atoms_from_its_middle_ang": ["Cu -0.06 -0.13 -1.11", "Cu 0.06 0.13 1.11"], "nearest_slab_atoms_ang": ["S -0.01 1.76 -2.33", "S 1.59 -1.17 -2.29", "S -1.70 -1.17 -2.30", "Mo -0.05 -0.22 -3.85"]}}, "states_in_HSE06+D3(BJ)": {"flat": {"moment_of_the_cell_muB": 2.0, "highest_filled_and_lowest_empty_level_on_the_mesh_from_the_vacuum_eV": [-5.27, -3.93]}, "heaped": {"moment_of_the_cell_muB": 0.0, "highest_filled_and_lowest_empty_level_on_the_mesh_from_the_vacuum_eV": [-5.15, -4.49]}, "clean slab": {"band_edges_from_the_vacuum_on_a_3x3_mesh_through_Gamma_eV": [-6.25, -4.62]}}, "lone_adatom": {"binding_against_the_free_atom_eV": {"r²SCAN+rVV10": 3.31, "PBEsol": 3.27, "rev-vdW-DF2": 2.89, "HSE06+D3(BJ)": 3.29}, "in_r²SCAN+rVV10": {"each_atom's_nearest_in_the_slab_ang": ["Mo 2.59, Mo 2.59, Mo 2.59"], "heights_over_the_clean_slab's_highest_atom_but_H_ang": [0.21], "largest_move_of_a_slab_atom_but_H_ang": 0.13, "bader_charge_e": 0.11, "atoms'_Hirshfeld_moments_muB": [0.1], "moment_of_the_cell_muB": 1.0, "highest_filled_and_lowest_empty_level_on_the_mesh_from_the_vacuum_eV": [-5.05, -4.72]}}, "free_atom's_unpaired_electrons": {"r²SCAN+rVV10": 1.0, "PBEsol": 1.0, "rev-vdW-DF2": 1.0, "HSE06+D3(BJ)": 1.0}, "bulk_metal_cohesive_energy_eV": {"r²SCAN+rVV10": 4.14, "PBEsol": 4.08, "rev-vdW-DF2": 3.6}, "clean_slab_in_r²SCAN+rVV10": {"band_edges_from_the_vacuum_on_a_3x3_mesh_through_Gamma_eV": [-6.02, -4.85]}, "notes_on_the_results": {"doubts": ["Only the flat cluster has an atom in the vacancy, so heaped less flat is largely the vacancy's binding, and not a preference of shape.", "With 2 Cu, a heaped structure that was about 0.7 eV lower on the rough settings didn't keep that form as it was relaxed further. So the heaped one that is left lies high, and the energies that would rest on it are left out."]}, "run_times": ["relaxations with a learned potential, and not DFT, 6 runs (48 to 49 atoms): 1 to 6 s each on one shared H100.", "search for a cluster's structures on the learned potential PET-MAD-S v1.6.0, 2 runs (48 to 49 atoms): 134 to 256 s each on 8 vCPUs (AMD EPYC, Intel Xeon).", "search for a cluster's structures on the learned potential PET-OMat-S v1.0.0, 2 runs (48 to 49 atoms): 71 to 132 s each on 8 vCPUs (AMD EPYC).", "r²SCAN+rVV10 points of a first look at a cluster, in the DFT code, 11 runs (48 to 49 atoms): 80 to 99 s each on 8 vCPUs (AMD EPYC, Intel Xeon).", "r²SCAN+rVV10 points of a first look at a cluster (first steps chosen on PET-MAD-S v1.6.0, corrected to them), in the DFT code, 4 runs (48 to 49 atoms): 87 to 126 s each on 8 vCPUs (AMD EPYC).", "r²SCAN+rVV10 points of a first look at a cluster (first steps chosen on PET-OMat-S v1.0.0, corrected to them), in the DFT code, 4 runs (48 to 49 atoms): 102 to 172 s each on 8 vCPUs (AMD EPYC, Intel Xeon).", "r²SCAN+rVV10 points that relax a cluster (first steps chosen on PET-MAD-S v1.6.0, corrected to them), in the DFT code, 3 runs (48 to 49 atoms): 34 to 76 s each on 8 vCPUs (AMD EPYC).", "r²SCAN+rVV10 points that relax a cluster, in the DFT code, 2 runs (49 atoms): 19 to 74 s each on 8 vCPUs (AMD EPYC).", "r²SCAN+rVV10 points that relax a cluster (first steps chosen on PET-OMat-S v1.0.0, corrected to them), in the DFT code, 2 runs (49 atoms): 54 to 145 s each on 8 vCPUs (AMD EPYC).", "r²SCAN+rVV10 points that relax a cluster, with the search for lower states (first steps chosen on PET-MAD-S v1.6.0, corrected to them), in the DFT code, 3 runs (48 to 49 atoms): 215 to 225 s each on 16 vCPUs (AMD EPYC).", "PBEsol points that relax a cluster, with the search for lower states (first steps chosen on PET-MAD-S v1.6.0, corrected to them), in the DFT code, 3 runs (48 to 49 atoms): 98 to 147 s each on 16 vCPUs (AMD EPYC).", "rev-vdW-DF2 points that relax a cluster, with the search for lower states (first steps chosen on PET-MAD-S v1.6.0, corrected to them), in the DFT code, 3 runs (48 to 49 atoms): 108 to 236 s each on 16 vCPUs (AMD EPYC).", "HSE06+D3(BJ) single point of a cluster on its slab, with the search for lower states, in the DFT code, 3 runs (48 to 49 atoms): 32 to 41 s each on one H200.", "r²SCAN+rVV10 single points of a cluster lifted off its slab, with the search for lower states, in the DFT code, 2 runs (2 atoms): 25 to 46 s each on 8 vCPUs (AMD EPYC).", "r²SCAN+rVV10 relaxation of a clean slab (47 atoms): 125 s on 16 vCPUs (AMD EPYC).", "test of whether clusters break a slab's bonds, on the learned potential PET-MAD-S v1.6.0 (51 atoms): 70 s on 4 vCPUs (Intel Xeon).", "test of whether clusters break a slab's bonds, on the learned potential PET-OMat-S v1.0.0 (51 atoms): 50 s on 4 vCPUs (Intel Xeon).", "drawing of a cluster's random starts, 14 runs (48 to 53 atoms): 1 to 3 s each on 4 vCPUs (AMD EPYC).", "PBEsol relaxation of a clean slab, 2 runs (47 atoms): 14 to 40 s each on 16 vCPUs (AMD EPYC).", "rev-vdW-DF2 relaxation of a clean slab, 2 runs (47 atoms): 23 to 50 s each on 16 vCPUs (AMD EPYC).", "r²SCAN+rVV10 single point of a clean slab, with the search for lower states, in the DFT code (47 atoms): 124 s on 16 vCPUs (AMD EPYC).", "r²SCAN+rVV10 states of a free atom in the DFT code (1 atoms): 31 s on 8 vCPUs (AMD EPYC).", "r²SCAN+rVV10 relaxation of a bulk metal in the DFT code (1 atoms): 8 s on 8 vCPUs (AMD EPYC).", "r²SCAN+rVV10 single point of a clean slab, for its band edges, in the DFT code (47 atoms): 10 s on one H200.", "PBEsol single point of a clean slab, with the search for lower states, in the DFT code (47 atoms): 35 s on 16 vCPUs (AMD EPYC).", "PBEsol states of a free atom in the DFT code (1 atoms): 11 s on 8 vCPUs (AMD EPYC).", "PBEsol relaxation of a bulk metal in the DFT code (1 atoms): 7 s on 8 vCPUs (AMD EPYC).", "rev-vdW-DF2 single point of a clean slab, with the search for lower states, in the DFT code (47 atoms): 39 s on 16 vCPUs (AMD EPYC).", "rev-vdW-DF2 states of a free atom in the DFT code (1 atoms): 23 s on 8 vCPUs (AMD EPYC).", "rev-vdW-DF2 relaxation of a bulk metal in the DFT code (1 atoms): 8 s on 8 vCPUs (AMD EPYC).", "HSE06+D3(BJ) single point of a clean slab, with the search for lower states, in the DFT code (47 atoms): 30 s on one H100.", "HSE06+D3(BJ) states of a free atom in the DFT code (1 atoms): 22 s on 8 vCPUs (AMD EPYC).", "HSE06+D3(BJ) single point of a clean slab, for its band edges, in the DFT code (47 atoms): 10 s on one H100."]}